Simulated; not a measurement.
{"series": "Fe clusters on Si(111), with one H on each top Si atom", "what_changes": "the number of atoms", "about": "These values are gathered from the members' own records, and the series may have further members that aren't given here. A pair of members is compared in the methods that have both. The methods disagree on it if two put it in opposite orders, each by more than any stated margin, and it's otherwise too close to tell if one is within that margin. Signs are counted likewise. A percentage is null where the mean size is within the margin. Agreement between methods doesn't show that they're right.", "quantities": [{"quantity": "energy per atom over the bulk metal, in eV", "methods_and_checks": ["Slab DFT in our DFT code, on the lowest flat and heaped clusters that a search with learned potentials and DFT found. Each semilocal method relaxed those, and any hybrid's or VASP's values are single points. A positive binding is a gain. One that breaks or much stretches a bond of the slab counts as reacted, and is used only where no other was found, or where most clusters react. A cluster is heaped if an atom sits on top of others, or stands over 1.2 Å above one and clearly further from the slab, so an upright one counts. Any other is called flat, and can be tilted, puckered or even three-dimensional. Either may be a saddle. This method missed our own marks against measurements. In r²SCAN+rVV10, dimers' binding on metals had a median error of 47% (0.09 eV; always guessing the measured median gives 34%), too strong in 6 of 14, with the right sign in 10 of 11 changes over 0.1 eV. Lone atoms' binding, nearly all on metals, had a median error of 26% (0.53 eV; always guessing the measured median gives 15%), too strong in 21 of 26, with the right sign in 48 of 62 changes over 0.1 eV. Whether the flat cluster of six is the lower gave the observed wetting in 50 of 59 pairs, and wrongly said 'wets' in 9 and 'does not wet' in 0, while guessing that metals alone are wetted gets 50. No nitride, silica or passivated face was among these. The search can miss a form's lowest cluster, and the slab, its mesh or a sheet's cell can be too small. A search of twice the effort from another seed, on 25 random pairs whose surface mostly stays intact, ended over 0.1 eV lower for 8 of 129 structures and as much higher for 1 (by at most 1.2 eV, or 11% of that one's binding against free atoms). It found 6 forms that the first hadn't, and missed 3. With a denser mesh (and a metal one layer thicker) or a wider sheet, the binding per atom of 12 clusters of four against free atoms moved by at most 0.09 eV (2%). Heaped less flat moved by at most 0.11 eV (10% of its mean size), but for one case whose new search missed the lowest heap, by 2.0 eV."], "members": [{"member": "2 atoms", "note": "The cluster that the energies use lies wholly beneath the slab's top layer, so they say nothing of how the metal binds to this surface or wets it. The surface reacts, and a lower structure may well have been missed.", "r²SCAN+rVV10": 1.6, "PBEsol": 1.21, "rev-vdW-DF2": 1.6}, {"member": "3 atoms", "note": "The cluster that the energies use lies wholly beneath the slab's top layer, so they say nothing of how the metal binds to this surface or wets it. The surface reacts, and a lower structure may well have been missed.", "r²SCAN+rVV10": 1.55, "PBEsol": 0.98, "rev-vdW-DF2": 1.43}], "agreement": {"margin": 0.04, "all methods": {"on_each_member's_sign": {"agree": 2, "disagree": 0}, "on_each_pair's_order": {"agree": 1, "disagree": 0}}, "PBEsol against r²SCAN+rVV10": {"on_each_member's_sign": {"agree": 2, "disagree": 0}, "on_each_pair's_order": {"agree": 1, "disagree": 0}, "mean_difference": -0.48, "mean_absolute_difference_as_percent_of_the_mean_size": 30.5, "mean_absolute_difference_in_changes_between_members_as_percent_of_their_mean_size": 360.0}, "rev-vdW-DF2 against r²SCAN+rVV10": {"on_each_member's_sign": {"agree": 2, "disagree": 0}, "on_each_pair's_order": {"agree": 1, "disagree": 0}, "mean_difference": -0.06, "mean_absolute_difference_as_percent_of_the_mean_size": 3.8, "mean_absolute_difference_in_changes_between_members_as_percent_of_their_mean_size": 240.0}}}]}